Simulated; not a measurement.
{"formula": "Rb5ThF9", "space_group": "Cmc2_1", "property": "orbital make-up of the electronic states", "method": {"name": "r²SCAN, with Löwdin's projections of the states", "program": "our DFT code", "known_error": "In our tests on 61 crystals, our DFT code and VASP agreed within 0.05 eV on a centre and 1 point on a share nine times in ten, but another choice of orbitals often changes a share by 10 to 60% of itself, and typically moves a centre by 0.1 eV, or by 0.3 for an early metal's d and 0.7 for a metal's p."}, "notes": ["Our DFT code projects the states on free atoms' orbitals, made orthogonal by Löwdin's method, and our own script averages over energy, so counts and shares are approximate.", "A shell's centre is the mean energy of the middle 80% of its filled states, over all its element's atoms, and its marks are the means around their 10% and 90% points. Its count includes its share of the bonds, so a formally empty shell has one too.", "What a shell has below the lowest energy that is counted, as in the 2s bands of N, O and F, is left out, so its count can be short.", "Energies are from the valence-band top, and states are counted down to −12 eV, or −17 for Rb 4p. A shell may have gaps between its marks, so its centre is a mean and needn't be a level. Weight in a distant band can pull a mark far out, and the centre too.", "The shares of the highest filled and the lowest empty state are means over any states that are degenerate with them. Those within 0.3 eV can differ, since a flatter band nearby can outweigh that state.", "In reality the 5f states of Th are much changed by spin–orbit coupling and by correlation, which are left out, so their figures are only a rough guide.", "The d shell of Th is wide enough to take in part of the neighbours' states, so its weight in the filled states can be too high.", "The f shell of Th is empty in the free atom, so its count is mixed in from other states, and its weight in the filled states depends much on the projection.", "These states are calculated without spin–orbit coupling, which would split Rb 4p, Th 5f and Th 6d.", "The remaining notes are on the crystal's structure and ground state.", "The gap of a halide in r²SCAN is typically 25 to 35% too narrow, by our tests."], "caution": "Some of these results are doubtful; see the notes after them.", "structure": {"cell": {"a": 8.249, "b": 13.285, "c": 10.947}, "sites": [["Rb", "4a", 0, 0.0779, 0], ["Rb", "8b", 0.244, 0.1395, 0.3425], ["Rb", "8b", 0.2457, 0.3971, 0.191], ["Th", "4a", 0, 0.3368, 0.5398], ["F", "4a", 0, 0.019, 0.2524], ["F", "4a", 0, 0.1555, 0.5145], ["F", "4a", 0, 0.2535, 0.7349], ["F", "4a", 0, 0.3009, 0.3332], ["F", "4a", 0, 0.4537, 0.6958], ["F", "8b", 0.175, 0.4635, 0.4692], ["F", "8b", 0.2351, 0.2187, 0.0615]], "relaxed_in": "r²SCAN", "starting_structure": "a guess, made by putting other elements into another crystal's structure, and relaxing or resizing it with learned potentials"}, "values": {"filled_shells": {"Rb 4p": {"electrons_per_atom": 6.0, "centre_eV": -7.41, "lower_mark_eV": -7.7, "upper_mark_eV": -7.1}, "Th 6d": {"electrons_per_atom": 1.2, "centre_eV": -2.24, "lower_mark_eV": -3.3, "upper_mark_eV": -2.0}, "Th 5f": {"electrons_per_atom": 0.6, "centre_eV": -1.49, "lower_mark_eV": -1.8, "upper_mark_eV": -0.9}, "F 2p": {"electrons_per_atom": 5.7, "centre_eV": -1.19, "lower_mark_eV": -2.2, "upper_mark_eV": -0.2}}, "shares_within_0.3_eV_of_the_valence_band_top_percent": {"F 2p": 96, "the rest": 4}, "shares_within_0.3_eV_of_the_conduction_band_bottom_percent": {"Th 6d": 1, "F 2p": 1, "Th 5f": 1, "the rest": 97}, "shares_of_the_highest_filled_state_percent": {"F 2p": 97, "the rest": 3}, "shares_of_the_lowest_empty_state_percent": {"Th 6d": 1, "the rest": 98}}, "ground_state": {"method": "r²SCAN", "program": "our DFT code", "energy_above_hull_meV_per_atom": 0, "magnetic_order": "none"}, "notes_on_the_results": {"notes": ["The highest energy at which Rb 4p holds most of the states is −7.07 eV, and the next band begins 4.50 eV above that.", "The rest of the states lies in shells that aren't named, such as most elements' outer s, or in no orbital, as between the atoms. At the conduction-band bottom it is so large that the named shells are a poor description. Most metals' empty p shells aren't projected on, so their neighbours' counts and shares take in part of that weight."]}, "run_times": {"this_property": ["Our DFT code, r²SCAN single point with density of states (30 atoms, 48 k-points, 320-point k-mesh for the density of states): 3.8 min on 16 vCPUs (Intel Xeon)."]}}